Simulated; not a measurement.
{"formula": "Ba4Se3S", "space_group": "R-3m", "property": "lattice thermal conductivity", "of": {"temperature_K": 300}, "method": {"name": "the phonons' Boltzmann equation with three-phonon, four-phonon and isotope scattering, and wave-like tunnelling between branches, on forces from r²SCAN+rVV10", "program": "The DFT code, phono3py 4.13 and FourPhonon 1.3, with our own scripts for the force constants", "known_error": "In our test of r²SCAN near 300 K on 44 crystals that are bonded in three dimensions, it lay typically 13% above single crystals' measured values and 50% above polycrystals', and one in ten was off by a factor of 2."}, "notes": ["Se and S are ordered here on sites with like surroundings, over which a real sample may mix them at random. The conductivity is the ordered model's. Scattering by disorder is left out, so the disordered alloy's may be several times lower, above all where it mixes unlike masses.", "The conductivity is a mean over directions, for the perfect lattice as it is at 0 K, whether or not that survives to this temperature.", "The force constants were fitted to the forces in 108 randomly displaced supercells, with Born charges found by perturbation theory with r²SCAN.", "The strongest bonds set the cubic forces' share, which says little of a loosely held atom.", "The carriers' medians are weighted by the heat that each mode carries, and that of the free path needn't be the product of the other two. These medians follow whichever modes still carry the heat, so more scattering can raise them.", "Branches are counted from the lowest at each wavevector.", "The phonons' mesh has 1,521 wavevectors, and a listed mode's share of the heat is that of all its equivalent wavevectors together. The modes nearest Γ also stand for the longer waves that the mesh misses, so their shares, and those of the lowest frequencies, depend on the mesh.", "Tunnelling between branches is in the conductivity, and is left out of the shares of the heat and of the medians.", "An element's sites are numbered in the order in which the structure lists them.", "Wavevectors q are in the reciprocal axes of the conventional cell.", "The remaining notes are on the crystal's structure and ground state.", "The gap in r²SCAN+rVV10 is typically 20 to 30% too narrow, by our tests."], "structure": {"cell": {"a": 4.633, "c": 45.418}, "sites": [["Ba", "6c", 0, 0, 0.127], ["Ba", "6c", 0, 0, 0.3757], ["Se", "3a", 0, 0, 0], ["Se", "6c", 0, 0, 0.2487], ["S", "3b", 0, 0, 0.5]], "relaxed_in": "r²SCAN+rVV10", "starting_structure": "a guess, made by putting other elements into another crystal's structure, and relaxing or resizing it with learned potentials"}, "values": {"conductivity_W_per_m_K": 5.7, "conductivity_by_axis_W_per_m_K": {"a": 5.7, "b": 5.7, "c": 5.6}, "isotopically_pure_conductivity_W_per_m_K": 5.7, "conductivity_in_100_nm_grains_W_per_m_K": 3.8, "conductivity_by_axis_within_one_100_nm_grain_W_per_m_K": {"a": 3.9, "b": 3.9, "c": 3.5}, "frequency_below_which_heat_is_carried_in_100_nm_grains_cm-1": {"50%": 60, "90%": 97}, "percent_of_heat_by_the_lowest_three_branches_in_100_nm_grains": 47, "lattice_thermal_diffusivity_mm2_per_s": 4.9, "isochoric_heat_capacity_MJ_per_m3_K": 1.15, "heat_carriers": {"median_free_path_nm": 31, "median_speed_km_per_s": 1.8, "median_lifetime_ps": 18, "percent_of_heat_capacity_that_carries_half_the_heat": 4.7}, "frequency_below_which_heat_is_carried_cm-1": {"50%": 52, "90%": 92}, "percent_of_heat_by_frequency_cm-1": {"0 to 20": 14, "20 to 40": 22, "40 to 60": 26, "60 to 80": 23, "80 to 100": 10, "100 to 120": 3, "over 120": 2}, "percent_of_heat_by_branch": {"1": 22, "2": 18, "3": 18, "4": 7, "5": 7, "6": 6, "7 to 24": 22}, "modes_that_carry_the_most_heat": [{"branch": 3, "at": "q = (1/13, 0, 1/3)", "equivalent_wavevectors": 6, "frequency_cm-1": 25, "speed_km_per_s": 3.6, "lifetime_ps": 96, "percent_of_heat": 2.5}, {"branch": 3, "at": "q = (0, 0, 1/3)", "equivalent_wavevectors": 2, "frequency_cm-1": 9, "speed_km_per_s": 3.6, "lifetime_ps": 690, "percent_of_heat": 2.1}, {"branch": 1, "at": "q = (0, 1/13, 2/3)", "equivalent_wavevectors": 6, "frequency_cm-1": 15, "speed_km_per_s": 1.8, "lifetime_ps": 370, "percent_of_heat": 1.8}, {"branch": 2, "at": "q = (0, 1/13, 2/3)", "equivalent_wavevectors": 6, "frequency_cm-1": 15, "speed_km_per_s": 1.8, "lifetime_ps": 370, "percent_of_heat": 1.8}, {"branch": 2, "at": "q = (0, 1/13, 1/3)", "equivalent_wavevectors": 6, "frequency_cm-1": 13, "speed_km_per_s": 2.2, "lifetime_ps": 140, "percent_of_heat": 1.4}, {"branch": 1, "at": "q = (0, 1/13, 1/3)", "equivalent_wavevectors": 6, "frequency_cm-1": 13, "speed_km_per_s": 2.0, "lifetime_ps": 140, "percent_of_heat": 1.1}, {"branch": 1, "at": "q = (1/13, 1/13, 0)", "equivalent_wavevectors": 6, "frequency_cm-1": 20, "speed_km_per_s": 1.8, "lifetime_ps": 220, "percent_of_heat": 1.0}, {"branch": 1, "at": "q = (1/13, 1/13, 1/3)", "equivalent_wavevectors": 12, "frequency_cm-1": 21, "speed_km_per_s": 2.0, "lifetime_ps": 92, "percent_of_heat": 1.0}], "heat_capacity_weighted_anharmonic_linewidth_percent_of_frequency": 1.3, "cubic_forces_at_classical_thermal_displacements_percent_of_harmonic": 20, "four_phonon_percent_of_heat_carrying_phonons_scattering": 12, "tunnelling_percent_of_conductivity": 3}, "ground_state": {"method": "r²SCAN+rVV10", "program": "dft", "energy_above_hull_meV_per_atom": 3, "magnetic_order": "none"}, "notes_on_the_results": {"notes": ["The conductivity would be 16% higher without four-phonon scattering, and 3% lower in the relaxation-time approximation.", "Our own correction for the longest sound waves, which phono3py's mesh samples poorly, gives 3% of the conductivity.", "The grains' walls are taken to scatter every phonon. The conductivity in grains includes 0.15 W/(m K) of tunnelling, which was calculated again with the walls' scattering added to the modes' widths. The values by axis within one grain include tunnelling.", "By the fitted force constants, the lowest optical mode at Γ is 51 cm⁻¹, moving the atoms mostly perpendicular to c, with 75% of its kinetic energy on Ba (39% on Ba1 and 36% on Ba2) and 25% on Se (25% on Se2); and the lowest mode of the waves that double the cell, at q = (0, 0, 3/2), is 27 cm⁻¹, moving the atoms mostly perpendicular to c, with 66% of its kinetic energy on Ba (56% on Ba2) and 34% on Se (17% on Se1 and 17% on Se2). Under 40 cm⁻¹ the fit can be off by tens of cm⁻¹, and can hide a weak instability. A mode can be low because its atoms are heavy, so these shares needn't show which atom is held most loosely.", "A separate calculation of its harmonic spectrum, by frozen waves, found no imaginary mode at its own wavevectors."]}, "run_times": {"this_property": ["Drawing of randomly displaced supercells: 1 s on 4 vCPUs (AMD EPYC).", "r²SCAN+rVV10 single point, 92 runs: from 7 s (40 atoms, 4 k-points) to 27 s (40 atoms, 20 k-points) on 16 vCPUs (AMD EPYC), summing to 19 min.", "r²SCAN+rVV10 single point, 20 runs: from 15 s to 24 s (both of those: 24 atoms, 8 k-points) on 4 vCPUs (AMD EPYC), summing to 6.3 min.", "r²SCAN DFPT permittivity and Born charges with their ground state (8 atoms, 64 k-points, further k-points of its own for the field's response): 22 s on 16 vCPUs (AMD EPYC).", "phono3py and FourPhonon, phonon Boltzmann transport with three-phonon scattering and randomly sampled four-phonon processes, after a fit of force constants to given forces (8 atoms, 1,521 three-phonon q-points): 1.9 min on 16 vCPUs (Intel Xeon).", "Together these used 6.2 vCPU-hours."]}}